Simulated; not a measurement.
{"formula": "SrAl4Sb2O12", "space_group": "I4/m", "property": "lattice thermal conductivity", "of": {"temperature_K": 600}, "method": {"name": "the phonons' Boltzmann equation with three-phonon, four-phonon and isotope scattering, and wave-like tunnelling between branches, on forces from r²SCAN", "program": "The DFT code, phono3py 4.13 and FourPhonon 1.3, with our own scripts for the force constants", "known_error": "In our test of r²SCAN near 300 K on 44 crystals that are bonded in three dimensions, it lay typically 13% above single crystals' measured values and 50% above polycrystals', and one in ten was off by a factor of 2."}, "notes": ["The crystal is taken as perfectly ordered, and any mixing of its elements on one kind of site, as in a solid solution, would usually lower the conductivity, and greatly if their masses differ widely.", "The conductivity is a mean over directions, for the perfect lattice as it is at 0 K, whether or not that survives to this temperature.", "The force constants were fitted to the forces in 38 randomly displaced supercells, with Born charges found by perturbation theory with r²SCAN.", "The strongest bonds set the cubic forces' share, which says little of a loosely held atom.", "The carriers' medians are weighted by the heat that each mode carries, and that of the free path needn't be the product of the other two. These medians follow whichever modes still carry the heat, so more scattering can raise them.", "Branches are counted from the lowest at each wavevector.", "The phonons' mesh has 90 wavevectors, and a listed mode's share of the heat is that of all its equivalent wavevectors together. The modes nearest Γ also stand for the longer waves that the mesh misses, so their shares, and those of the lowest frequencies, depend on the mesh.", "Tunnelling between branches is in the conductivity, and is left out of the shares of the heat and of the medians.", "Wavevectors q are in the reciprocal axes of the conventional cell.", "The values leave out spin–orbit coupling.", "The remaining notes are on the crystal's structure and ground state.", "The gap in r²SCAN is typically 20 to 30% too narrow, by our tests."], "values": {"conductivity_W_per_m_K": 3.1, "conductivity_by_axis_W_per_m_K": {"a": 2.8, "b": 2.8, "c": 3.7}, "isotopically_pure_conductivity_W_per_m_K": 3.1, "conductivity_in_100_nm_grains_W_per_m_K": 2.7, "conductivity_by_axis_within_one_100_nm_grain_W_per_m_K": {"a": 2.4, "b": 2.4, "c": 3.3}, "frequency_below_which_heat_is_carried_in_100_nm_grains_cm-1": {"50%": 104, "90%": 376}, "percent_of_heat_by_the_lowest_three_branches_in_100_nm_grains": 33, "lattice_thermal_diffusivity_mm2_per_s": 0.93, "isochoric_heat_capacity_MJ_per_m3_K": 3.36, "heat_carriers": {"median_free_path_nm": 9.3, "median_speed_km_per_s": 2.9, "median_lifetime_ps": 3.4, "percent_of_heat_capacity_that_carries_half_the_heat": 0.76}, "frequency_below_which_heat_is_carried_cm-1": {"50%": 83, "90%": 357}, "percent_of_heat_by_frequency_cm-1": {"0 to 50": 31, "50 to 100": 25, "100 to 150": 14, "150 to 200": 8, "200 to 250": 3, "250 to 300": 4, "300 to 350": 3, "350 to 400": 3, "400 to 450": 2, "450 to 500": 1, "over 500": 4}, "percent_of_heat_by_branch": {"1": 30, "2": 9, "3": 1, "4": 10, "5": 2, "6": 2, "7 to 114": 47}, "modes_that_carry_the_most_heat": [{"branch": 1, "at": "q = (1/3, 0, 0)", "equivalent_wavevectors": 4, "frequency_cm-1": 41, "speed_km_per_s": 5.0, "lifetime_ps": 10, "percent_of_heat": 10.3}, {"branch": 4, "at": "q = (1/3, 0, 0)", "equivalent_wavevectors": 4, "frequency_cm-1": 72, "speed_km_per_s": 6.0, "lifetime_ps": 6.0, "percent_of_heat": 8.9}, {"branch": 1, "at": "q = (1/3, 0, 1/5)", "equivalent_wavevectors": 8, "frequency_cm-1": 50, "speed_km_per_s": 4.0, "lifetime_ps": 7.2, "percent_of_heat": 7.2}, {"branch": 1, "at": "q = (1/3, 1/3, 0)", "equivalent_wavevectors": 4, "frequency_cm-1": 47, "speed_km_per_s": 4.3, "lifetime_ps": 7.0, "percent_of_heat": 4.2}, {"branch": 2, "at": "q = (0, 0, 1/5)", "equivalent_wavevectors": 2, "frequency_cm-1": 33, "speed_km_per_s": 4.1, "lifetime_ps": 20, "percent_of_heat": 3.8}, {"branch": 1, "at": "q = (0, 0, 1/5)", "equivalent_wavevectors": 2, "frequency_cm-1": 33, "speed_km_per_s": 4.1, "lifetime_ps": 20, "percent_of_heat": 3.8}, {"branch": 1, "at": "q = (1/3, 1/3, 1/5)", "equivalent_wavevectors": 8, "frequency_cm-1": 56, "speed_km_per_s": 3.5, "lifetime_ps": 4.5, "percent_of_heat": 3.2}, {"branch": 2, "at": "q = (1/3, 0, 0)", "equivalent_wavevectors": 4, "frequency_cm-1": 46, "speed_km_per_s": 2.9, "lifetime_ps": 6.4, "percent_of_heat": 2.2}], "heat_capacity_weighted_anharmonic_linewidth_percent_of_frequency": 2.6, "cubic_forces_at_classical_thermal_displacements_percent_of_harmonic": 16, "four_phonon_percent_of_heat_carrying_phonons_scattering": 12, "tunnelling_percent_of_conductivity": 26}, "structure": {"cell": {"a": 9.792, "c": 8.779}, "sites": [["Sr", "4e", 0, 0, 0.224], ["Al", "16i", 0.1489, 0.3334, 0.1658], ["Sb", "8h", 0.1648, 0.6488, 0], ["O", "8h", 0.1489, 0.1981, 0], ["O", "8h", 0.1584, 0.4513, 0], ["O", "16i", 0.0395, 0.6679, 0.174], ["O", "16i", 0.1543, 0.1986, 0.3304]], "relaxed_in": "r²SCAN", "starting_structure": "a guess, made by putting other elements into another crystal's structure, and relaxing or resizing it with learned potentials"}, "ground_state": {"method": "r²SCAN", "program": "dft", "energy_above_hull_meV_per_atom": 1, "magnetic_order": "none"}, "notes_on_the_results": {"notes": ["The conductivity would be 13% higher without four-phonon scattering, and 1% higher in the relaxation-time approximation.", "Our own correction for the longest sound waves, which phono3py's mesh samples poorly, gives 14% of the conductivity.", "The grains' walls are taken to scatter every phonon. The conductivity in grains includes 0.81 W/(m K) of tunnelling, which was calculated again with the walls' scattering added to the modes' widths. The values by axis within one grain include tunnelling.", "Tunnelling isn't calculated again for the mean values without four-phonon scattering and with one isotope of each element, but is held at 0.81 W/(m K).", "By the fitted force constants, the lowest optical mode at Γ is 63 cm⁻¹, moving the atoms mostly along c, with 86% of its kinetic energy on Sr; and the lowest mode of the waves that double the cell, at the zone-boundary point q = (0, 0, 1), is 58 cm⁻¹, moving the atoms mostly along c, with 100% of its kinetic energy on Sr. A mode can be low because its atoms are heavy, so these shares needn't show which atom is held most loosely.", "A separate calculation of its harmonic spectrum, by frozen waves, found no imaginary mode at its own wavevectors."]}, "run_times": {"this_property": ["Drawing of randomly displaced supercells: 3 s on 4 vCPUs (AMD EPYC).", "r²SCAN single point, 42 runs: from 9 s (152 atoms, 1 k-point) to 61 s (190 atoms, 2×2×2 k-mesh) on 16 vCPUs (AMD EPYC), summing to 14 min.", "r²SCAN DFPT permittivity and Born charges with their ground state (38 atoms, 3×3×3 k-mesh, further k-points of its own for the field's response): 26 s on 16 vCPUs (AMD EPYC).", "phono3py and FourPhonon, phonon Boltzmann transport with three-phonon scattering and randomly sampled four-phonon processes, after a fit of force constants to given forces (38 atoms, 90 three-phonon q-points): 4.6 min on 16 vCPUs (AMD EPYC).", "Together these used 5.0 vCPU-hours."]}}